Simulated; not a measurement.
{"material": "amorphous Sb₁₂Si₇Se₇₀.₅S₁₀.₅", "family": "chalcogenide glasses", "design": {"Ge": 0, "As": 0, "Sb": 12, "Si": 7, "Ga": 0, "chalcogens": {"Se": 87, "S": 13}}, "nominal_atomic_percent": {"Sb": 12, "Si": 7, "Se": 70.47, "S": 10.53}, "method": "One small cell of this glass. Two learned potentials were used, both NEPs fitted to r²SCAN-D3. The second is the first, fitted further with 1,739 structures of Sb with S, Se or Te. The second quenched this cell from the melt, at the density of its own larger glasses. The first's quench, which is also among the runs, only gave the glass's own record its density. r²SCAN-D3 in the DFT code relaxed the atoms without spin, with the volume held, and HSE06 was run on the result. A gap lies between a cell's highest filled and lowest empty levels at Γ. The gap without tail states leaves about four orbitals per hundred atoms out of each band. The formation energy is from the elements' crystals, with no correction. The quench is many orders of magnitude faster than any real melt's, and the glass has no hydrogen or pores, so a deposited film may be denser or lighter. This composition may crystallise or unmix when it is really melted. The potentials' structures are approximate, which can leave the gaps a little too narrow, and the second's haven't been compared with measurements. No glass with Sb and without Ge was compared with measurements.", "check_against_measurements": "None of these values has been checked against measurements.", "atoms_in_the_cell": {"S": 8, "Sb": 10, "Se": 57, "Si": 6}, "shows_crystalline_order": false, "formation_energy_ev_per_atom": -0.122, "r2scan_gap_ev": null, "r2scan_gap_without_tail_states_ev": 1.742, "hse06_gap_ev": null, "hse06_gap_without_tail_states_ev": 2.311, "relaxation": {"converged": true, "largest_force_left_ev_per_angstrom": 0.03}, "structure_from_the_learned_potential": {"cubic_cell_side_angstrom": 13.632, "positions_angstrom": {"S": [[9.499, 12.823, 7.277], [9.296, 7.29, 8.421], [10.133, 12.091, 3.89], [6.003, 13.222, 0.877], [7.384, 2.883, 11.259], [3.67, 13.437, 6.964], [1.265, 2.352, 6.751], [0.138, 5.945, 11.86]], "Sb": [[11.266, 9.773, 6.298], [12.865, 3.683, 3.409], [11.864, 6.269, 6.059], [3.152, 11.606, 0.569], [7.404, 11.179, 0.566], [12.5, 12.682, 3.482], [5.118, 11.584, 3.956], [11.589, 11.666, 13.035], [7.079, 13.225, 6.874], [10.739, 7.641, 11.896]], "Se": [[10.711, 8.022, 4.504], [7.566, 6.899, 1.023], [10.046, 10.123, 11.63], [9.642, 13.444, 12.676], [5.495, 7.348, 5.006], [6.602, 10.864, 5.954], [0.27, 5.776, 4.563], [7.431, 11.57, 10.408], [10.408, 4.618, 3.066], [3.002, 9.347, 7.12], [3.802, 6.067, 6.0], [11.118, 7.583, 0.834], [10.344, 4.108, 12.828], [2.825, 12.897, 11.94], [4.538, 2.523, 4.914], [11.415, 4.813, 9.37], [13.228, 7.96, 11.169], [5.595, 1.848, 12.036], [10.97, 2.473, 9.332], [9.105, 9.4, 7.811], [2.643, 8.574, 3.122], [4.007, 3.523, 12.421], [4.725, 7.706, 9.851], [12.855, 12.84, 11.074], [3.254, 7.167, 11.586], [2.183, 13.451, 2.257], [6.007, 13.031, 9.278], [12.967, 8.182, 7.418], [1.341, 5.625, 8.462], [7.257, 6.187, 12.443], [4.217, 8.187, 13.492], [6.073, 10.489, 12.041], [6.554, 13.575, 2.99], [13.329, 4.61, 1.039], [8.693, 1.65, 4.701], [1.186, 11.55, 10.965], [6.11, 9.788, 2.355], [3.044, 6.924, 1.477], [9.825, 0.901, 1.113], [4.083, 2.983, 8.594], [1.641, 1.627, 0.862], [7.348, 3.261, 1.274], [0.731, 2.71, 10.378], [12.133, 0.842, 1.547], [4.009, 9.839, 9.205], [2.055, 12.599, 5.698], [3.47, 3.125, 1.039], [12.295, 0.701, 5.494], [0.9, 10.226, 0.306], [6.483, 5.211, 2.214], [3.332, 4.452, 4.335], [0.583, 9.511, 2.525], [1.296, 10.949, 7.182], [9.647, 3.285, 6.135], [7.366, 6.28, 7.927], [8.901, 2.701, 8.264], [7.43, 6.133, 5.592]], "Si": [[11.147, 5.3, 1.012], [1.849, 3.408, 8.524], [8.051, 4.097, 12.89], [3.344, 1.894, 6.736], [10.138, 13.63, 5.384], [13.58, 4.814, 10.067]]}}, "structure_relaxed_by_dft": {"cubic_cell_side_angstrom": 13.632, "positions_angstrom": {"S": [[9.374, 12.85, 7.044], [9.163, 7.6, 8.473], [9.835, 12.009, 3.569], [5.956, 13.253, 0.838], [7.724, 3.613, 11.409], [3.568, 13.292, 7.085], [1.195, 2.356, 6.97], [0.293, 5.902, 12.127]], "Sb": [[11.145, 9.997, 6.389], [13.121, 3.975, 3.807], [11.426, 6.47, 6.11], [2.736, 11.566, 0.761], [7.523, 11.39, 0.431], [12.181, 12.582, 2.925], [5.02, 11.368, 3.662], [11.195, 11.531, 12.854], [6.92, 13.29, 6.71], [10.575, 7.367, 11.932]], "Se": [[10.647, 8.355, 4.488], [8.033, 6.573, 2.096], [10.11, 9.824, 11.254], [9.54, 13.448, 12.151], [5.533, 7.031, 4.992], [6.49, 10.919, 5.752], [0.163, 6.026, 5.213], [7.292, 11.118, 10.108], [10.673, 4.838, 3.302], [3.069, 9.073, 6.693], [3.606, 5.895, 5.706], [11.111, 7.72, 0.827], [10.683, 4.227, 13.175], [2.61, 12.741, 12.08], [4.171, 2.212, 4.744], [11.638, 4.939, 9.426], [13.074, 7.71, 11.148], [6.396, 1.885, 11.88], [11.192, 2.567, 9.227], [8.897, 9.683, 7.744], [2.667, 8.515, 2.938], [4.247, 2.691, 12.144], [4.466, 7.778, 9.831], [12.648, 12.788, 11.115], [2.956, 8.506, 11.486], [1.84, 13.567, 2.306], [6.383, 13.154, 9.226], [12.476, 8.241, 7.731], [1.664, 5.575, 8.804], [7.509, 6.445, 13.418], [4.378, 8.618, 13.383], [5.929, 10.998, 12.012], [6.224, 13.603, 2.993], [0.072, 4.965, 1.469], [8.758, 1.639, 4.529], [0.987, 11.53, 10.911], [6.431, 9.774, 2.168], [3.387, 7.067, 1.266], [9.486, 0.705, 0.732], [4.176, 2.785, 8.557], [1.668, 1.91, 1.021], [7.637, 3.127, 1.498], [0.805, 2.65, 10.576], [11.703, 1.055, 1.353], [4.682, 9.573, 8.369], [2.123, 12.407, 5.586], [3.737, 2.958, 0.855], [12.269, 0.258, 5.186], [0.619, 10.098, 0.308], [6.545, 4.884, 2.711], [3.12, 4.249, 4.131], [0.443, 9.169, 2.494], [1.302, 10.62, 6.839], [9.705, 3.254, 5.984], [7.318, 6.444, 8.167], [9.128, 2.837, 8.244], [7.29, 5.737, 5.919]], "Si": [[11.505, 5.511, 1.288], [1.965, 3.338, 8.724], [8.385, 4.33, 13.327], [3.212, 1.739, 6.762], [10.046, 13.458, 5.121], [0.125, 4.828, 10.312]]}}, "notes_on_the_results": {"why_null": "Values of r2scan_gap_ev and hse06_gap_ev that aren't known to be sound are left out."}, "run_times": ["the first learned potential's quench at 0.5 K/ps in LAMMPS, 4 melts to a run, 4 runs (399 to 400 atoms): 6,161 to 6,963 s each on 4 vCPUs (AMD EPYC).", "the second learned potential's quench at 0.5 K/ps in LAMMPS, 16 melts to a run: 4,741 s on 16 vCPUs (AMD EPYC).", "the second learned potential's quench of small cells in LAMMPS, 6 cells to a run: 138 s on 8 vCPUs (Intel Xeon).", "r²SCAN-D3 relaxation of the atoms in the DFT code, 6 cells to a run: 1,174 s on 16 vCPUs (Intel Xeon).", "HSE06 single point, 6 cells to a run: 482 s on 16 vCPUs (Intel Xeon).", "r²SCAN-D3 single point, 6 cells to a run: 66 s on 16 vCPUs (Intel Xeon)."]}